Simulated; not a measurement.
{"material": "F-43m AlP(110) on F-43m CdSe(110)", "family": "junctions of semiconductors and insulators", "design": {"substrate": "CdSe F-43m", "film": "AlP", "fit": 1}, "method": "One abrupt interface between two stoichiometric slabs in vacuum, at 0 K, with the film strained to the substrate. Indices are on the axes of each space group's standard setting. Each crystal was relaxed beforehand in r²SCAN+rVV10 in VASP. The learned potential PET-MAD ranked its faces and endings, and with D3 chose the arrangement, and but for magnetic metals and some other magnets set the film's thinning and inner displacements and each slab's far face, which DFT holds as they are. r²SCAN+rVV10 in our DFT code (PAW, 480 eV, dipole correction) relaxed up to 6 Å on each side of the interface, and the same atoms of each slab alone, for up to three pairs of endings. The values are those of the pair with the highest work of separation less the cost of its two cuts, which is the potential's less what the bare slabs gain in DFT. Band edges are those of the unstrained bulk crystals in HSE06, plus any spin–orbit shift from r²SCAN in VASP, lined up by the atoms' potentials in each slab's middle, and followed to the interface along any field there.", "check_against_measurements": {"summary": "The valence offsets were compared with published measurements on 103 pairs, whatever face was measured, and the conduction offsets on 40, many of them derived from measured gaps. They were 0.91 and 0.93 eV off (root mean square). Half of the valence offsets were within 0.38 eV, but 19 missed by over 1 eV, and the worst by 3.9 eV. Sorted afterwards, those with a face that is said to be made neutral by a partly filled plane, or with a warning of a field, did no better than predicting no change, and those with a gap of over 6 eV were about 1.2 eV off. The work and the dipole are unchecked. About a fifth of the library was added after this comparison: most of its magnets, ordered alloys and semimetals, every crystal of over 24 atoms, and those with Pr, Nd or a noble gas.", "properties": {"valence offset": {"bar": "missed, with a mean error in a change of 0.92 eV, against a bar of 0.35 and 1.76 for predicting no change", "least_change_taken_as_resolved": "0.95 eV"}, "conduction offset": {"bar": "missed, with a mean error in a change of 0.70 eV, against a bar of 0.35 and 1.42 for predicting no change", "least_change_taken_as_resolved": "0.95 eV"}}}, "known_limit": "Our DFT code often warns that a k-mesh, which is shifted off Γ, lacks the crystal's symmetry. For 107 bulk crystals with that warning, the HSE06 gaps were within 0.1 eV of VASP's. Its effect on the slabs is untested.", "warnings": ["Nothing tests how far the two crystals would react in time, or whether this interface could be grown. Other faces, endings or oxygen contents can give very different values."], "substrate": {"formula": "CdSe", "space_group": "F-43m", "lattice_lengths_A": [6.111, 6.111, 6.111], "face": "(110)", "cells_in_the_ending": 1, "outer_planes_before_relaxing": "CdSe, CdSe at 2.2 Å", "on_the_relaxed_bare_face": "each element's outermost atom lies at a depth of 0.0 Å for Se and 0.7 Å for Cd", "hse06_gap_eV": 1.39, "r2scan_rvv10_gap_without_spin_orbit_coupling_eV": 1.01, "spin_orbit_coupling_included": true, "bare_ionisation_energy_eV": 6.18, "bare_electron_affinity_eV": 4.79}, "film": {"formula": "AlP", "space_group": "F-43m", "lattice_lengths_A": [5.464, 5.464, 5.464], "face": "(110)", "cells_in_the_ending": 1, "outer_planes_before_relaxing": "AlP, AlP at 1.9 Å", "on_the_relaxed_bare_face": "each element's outermost atom lies at a depth of 0.0 Å for P and 0.6 Å for Al", "note": "The lattice lengths are the unstrained crystal's, and the bare levels the strained film's.", "hse06_gap_eV": 2.27, "r2scan_rvv10_gap_without_spin_orbit_coupling_eV": 1.86, "spin_orbit_coupling_included": false, "bare_ionisation_energy_eV": 6.11, "bare_electron_affinity_eV": 3.84}, "fit": "4 cells of AlP(110) on 3 of CdSe(110), with [1-10] along [1-1-2], in 79.2 Å² and 146 atoms; the film is strained by −3.1% and −3.1% in the plane and +2.1% along its normal", "values": {"valence_offset_eV": 0.1, "conduction_offset_eV": 0.97, "work_of_separation_J_per_m2": 0.64, "shortest_distance_across_A": 2.27, "interface_dipole_eV": 0.02, "alignment": "between types I and II, as the two valence edges are nearly level"}, "standard_errors": {}, "definitions": {"valence_offset_eV": "The film's valence edge less the substrate's.", "conduction_offset_eV": "The film's conduction edge less the substrate's.", "work_of_separation_J_per_m2": "The energy to part the interface into two relaxed slabs, with the film still strained.", "shortest_distance_across_A": "The shortest distance between an atom of the substrate and one of the film.", "interface_dipole_eV": "How far joining raises the film's levels against the substrate's, from where a common vacuum level puts them."}, "search": ["the learned potential PET-MAD, with D3's dispersion, relaxed 32 placings, and has a work of separation of 0.62 J/m² for this one", "CdSe ends, before relaxing and in one cell of its face, in CdSe, CdSe at 2.2 Å", "AlP ends, before relaxing and in one cell of its face, in AlP, AlP at 1.9 Å"], "other_endings": [], "bonding": "shortest distance across 2.27 Å (P–Se, the film's atom first); contacts within 1.17 times their covalent radii and 0.7 Å of both atoms' shortest: P–Se 1.3 per nm² at 2.27 Å, Al–Se 2.5 per nm² at 2.43–2.44 Å, P–Cd 2.5 per nm² at 2.52–2.61 Å, Al–Cd 2.5 per nm² at 2.56–3.02 Å", "structure": {"cell_A": [[4.321, 6.111, 0.0], [-8.642, 6.111, 0.0], [0.0, 0.0, 56.0]], "symbols": "Cd Se Cd Se Cd Se Cd Se Cd Se Cd Se Cd Se Cd Se Cd Se Cd Se Cd Se Cd Se Cd Se Cd Se Cd Se Cd Se Cd Se Cd Se Cd Se Cd Se Cd Se Cd Se Cd Se Cd Se Cd Se Cd Se Cd Se Cd Se Cd Se Cd Se Cd Se Cd Se Cd Se Al P Al P Al P Al P Al P Al P Al P Al P Al P Al P Al P Al P Al P Al P Al P Al P Al P Al P Al P Al P Al P Al P Al P Al P Al P Al P Al P Al P Al P Al P Al P Al P Al P Al P Al P Al P Al P Al P Al P Al P", "substrate_atoms": 66, "positions_from_the_learned_potential_A": [[-4.32, 6.59, 7.85], [-2.15, 7.8, 7.12], [-2.16, 9.18, 9.34], [-4.32, 10.71, 9.51], [-4.32, 6.15, 11.67], [-2.16, 7.68, 11.58], [-2.16, 9.17, 13.77], [-4.32, 10.69, 13.77], [-4.32, 6.11, 15.93], [-2.16, 7.64, 15.93], [-2.16, 9.17, 18.09], [-4.32, 10.69, 18.09], [-4.32, 6.11, 20.25], [-2.16, 7.64, 20.25], [-2.16, 9.17, 22.41], [-4.32, 10.69, 22.41], [-4.31, 6.09, 24.57], [-2.14, 7.61, 24.51], [-1.92, 9.15, 26.61], [-4.25, 10.41, 26.51], [-5.0, 6.47, 28.84], [-2.11, 7.4, 28.56], [0.0, 0.48, 7.85], [-6.48, 7.8, 7.12], [2.17, 3.07, 9.34], [0.0, 4.6, 9.51], [0.01, 0.04, 11.67], [-6.48, 7.68, 11.58], [2.16, 3.06, 13.77], [-0.0, 4.58, 13.77], [0.0, 0.0, 15.93], [-6.48, 7.64, 15.93], [2.16, 3.06, 18.09], [-0.0, 4.58, 18.09], [-0.0, 0.0, 20.25], [-6.48, 7.64, 20.25], [2.16, 3.06, 22.41], [-0.0, 4.58, 22.41], [4.24, 6.12, 24.57], [-6.51, 7.54, 24.51], [2.11, 3.0, 26.61], [0.07, 4.63, 26.59], [-4.39, 11.12, 29.01], [-7.41, 7.56, 28.62], [0.0, 6.59, 7.85], [-2.15, 1.69, 7.12], [-2.16, 3.07, 9.34], [-4.32, 4.6, 9.51], [0.01, 6.15, 11.67], [-2.16, 1.57, 11.58], [-2.16, 3.06, 13.77], [-4.32, 4.58, 13.77], [0.0, 6.11, 15.93], [2.16, 7.64, 15.93], [-2.16, 3.06, 18.09], [-4.32, 4.58, 18.09], [0.0, 6.11, 20.25], [-2.16, 1.53, 20.25], [-2.16, 3.06, 22.41], [-4.32, 4.58, 22.41], [0.07, 6.2, 24.47], [-2.15, 1.66, 24.73], [-2.09, 3.17, 26.96], [-4.32, 4.78, 26.89], [0.08, 5.99, 28.79], [-2.98, 2.23, 29.33], [-5.36, 8.52, 48.24], [-7.36, 7.65, 48.88], [0.39, 2.17, 46.79], [-3.98, 7.55, 46.66], [-5.04, 8.3, 44.7], [-7.24, 7.56, 44.75], [0.38, 2.17, 42.76], [-3.98, 7.54, 42.76], [-5.03, 8.28, 40.79], [-7.22, 7.54, 40.79], [0.38, 2.17, 38.82], [-3.98, 7.54, 38.82], [-5.03, 8.28, 36.84], [-7.22, 7.54, 36.84], [0.34, 2.17, 34.87], [-3.97, 7.54, 34.9], [-5.14, 8.29, 33.02], [-7.32, 7.54, 32.86], [0.52, 2.3, 30.78], [-4.17, 7.6, 31.05], [-1.04, 5.47, 48.24], [-3.04, 4.59, 48.88], [-3.93, 5.23, 46.79], [0.34, 4.49, 46.66], [-0.72, 5.24, 44.7], [-2.92, 4.51, 44.75], [-3.95, 5.23, 42.76], [0.34, 4.49, 42.76], [-0.7, 5.23, 40.79], [-2.9, 4.49, 40.79], [-3.95, 5.23, 38.82], [0.34, 4.49, 38.82], [-0.7, 5.23, 36.84], [-2.9, 4.49, 36.84], [-3.94, 5.23, 34.92], [0.34, 4.5, 34.86], [-0.61, 5.27, 32.85], [-2.8, 4.46, 33.0], [-4.27, 5.38, 31.53], [0.41, 4.59, 30.86], [-7.52, 5.47, 48.24], [-5.2, 10.7, 48.88], [2.55, 5.23, 46.79], [-6.14, 4.49, 46.66], [-7.2, 5.24, 44.7], [-5.08, 10.62, 44.75], [2.54, 5.23, 42.76], [-6.14, 4.49, 42.76], [-7.19, 5.23, 40.79], [-5.06, 10.6, 40.79], [2.54, 5.23, 38.82], [-6.14, 4.49, 38.82], [-7.19, 5.23, 36.84], [-5.06, 10.6, 36.84], [2.53, 5.23, 34.92], [-6.13, 4.5, 34.84], [-7.18, 5.2, 32.84], [-5.05, 10.6, 33.0], [2.66, 5.19, 30.99], [-6.23, 4.53, 30.75], [-3.2, 2.41, 48.24], [-0.88, 7.65, 48.88], [-1.77, 8.28, 46.79], [-1.82, 1.44, 46.66], [-2.88, 2.19, 44.7], [-0.76, 7.56, 44.75], [-1.79, 8.28, 42.76], [-1.82, 1.43, 42.76], [-2.87, 2.17, 40.79], [-0.74, 7.54, 40.79], [-1.79, 8.28, 38.82], [-1.82, 1.43, 38.82], [-2.87, 2.17, 36.84], [-0.74, 7.54, 36.84], [-1.76, 8.28, 34.82], [-1.85, 1.43, 34.89], [-2.86, 2.16, 32.92], [-0.76, 7.58, 32.77], [-1.97, 8.31, 30.81], [-1.65, 1.47, 31.02]], "relaxed_positions_A": [[-4.32, 6.59, 7.85], [-2.15, 7.8, 7.12], [-2.16, 9.18, 9.34], [-4.32, 10.71, 9.51], [-4.32, 6.15, 11.67], [-2.16, 7.68, 11.58], [-2.16, 9.17, 13.77], [-4.32, 10.69, 13.77], [-4.32, 6.11, 15.93], [-2.16, 7.64, 15.93], [-2.16, 9.17, 18.09], [-4.32, 10.69, 18.09], [-4.32, 6.11, 20.25], [-2.16, 7.64, 20.25], [-2.16, 9.17, 22.41], [-4.32, 10.69, 22.41], [-4.31, 6.09, 24.59], [-2.14, 7.6, 24.49], [-1.91, 9.14, 26.61], [-4.24, 10.4, 26.5], [-5.03, 6.48, 28.82], [-2.12, 7.4, 28.55], [0.0, 0.48, 7.85], [-6.48, 7.8, 7.12], [2.17, 3.07, 9.34], [0.0, 4.6, 9.51], [0.01, 0.04, 11.67], [-6.48, 7.68, 11.58], [2.16, 3.06, 13.77], [0.0, 4.58, 13.77], [0.0, 0.0, 15.93], [-6.48, 7.64, 15.93], [2.16, 3.06, 18.09], [0.0, 4.58, 18.09], [0.0, 0.0, 20.25], [-6.48, 7.64, 20.25], [2.16, 3.06, 22.41], [0.0, 4.58, 22.41], [4.25, 6.12, 24.59], [-6.5, 7.55, 24.5], [2.13, 3.0, 26.62], [0.08, 4.62, 26.57], [-4.34, 11.1, 29.02], [-7.45, 7.56, 28.6], [0.0, 6.59, 7.85], [-2.15, 1.69, 7.12], [-2.16, 3.07, 9.34], [-4.32, 4.6, 9.51], [0.01, 6.15, 11.67], [-2.16, 1.57, 11.58], [-2.16, 3.06, 13.77], [-4.32, 4.58, 13.77], [0.0, 6.11, 15.93], [2.16, 7.64, 15.93], [-2.16, 3.06, 18.09], [-4.32, 4.58, 18.09], [0.0, 6.11, 20.25], [-2.16, 1.53, 20.25], [-2.16, 3.06, 22.41], [-4.32, 4.58, 22.41], [0.07, 6.21, 24.47], [-2.14, 1.66, 24.72], [-2.07, 3.17, 26.97], [-4.31, 4.77, 26.88], [0.08, 5.99, 28.79], [-2.98, 2.24, 29.35], [-5.36, 8.53, 48.27], [-7.36, 7.65, 48.92], [0.38, 2.18, 46.82], [-3.98, 7.55, 46.69], [-5.05, 8.3, 44.73], [-7.25, 7.57, 44.78], [0.37, 2.18, 42.79], [-3.99, 7.55, 42.79], [-5.03, 8.29, 40.82], [-7.23, 7.55, 40.82], [0.37, 2.18, 38.85], [-3.99, 7.55, 38.85], [-5.03, 8.29, 36.88], [-7.23, 7.55, 36.88], [0.35, 2.17, 34.88], [-3.97, 7.55, 34.92], [-5.13, 8.28, 33.02], [-7.32, 7.54, 32.87], [0.52, 2.29, 30.78], [-4.18, 7.58, 31.03], [-1.04, 5.48, 48.27], [-3.04, 4.6, 48.92], [-3.94, 5.23, 46.82], [0.34, 4.5, 46.69], [-0.72, 5.25, 44.73], [-2.93, 4.51, 44.78], [-3.95, 5.23, 42.79], [0.34, 4.5, 42.79], [-0.71, 5.23, 40.82], [-2.91, 4.5, 40.82], [-3.95, 5.23, 38.85], [0.34, 4.5, 38.85], [-0.71, 5.23, 36.88], [-2.91, 4.5, 36.88], [-3.94, 5.24, 34.93], [0.33, 4.5, 34.88], [-0.62, 5.27, 32.86], [-2.81, 4.46, 33.01], [-4.25, 5.36, 31.51], [0.39, 4.59, 30.86], [-7.52, 5.48, 48.27], [-5.2, 10.71, 48.92], [2.54, 5.23, 46.82], [-6.14, 4.5, 46.69], [-7.21, 5.25, 44.73], [-5.09, 10.62, 44.78], [2.53, 5.23, 42.79], [-6.15, 4.5, 42.79], [-7.19, 5.23, 40.82], [-5.07, 10.61, 40.82], [2.53, 5.23, 38.85], [-6.15, 4.5, 38.85], [-7.19, 5.23, 36.88], [-5.07, 10.61, 36.88], [2.53, 5.23, 34.92], [-6.15, 4.51, 34.86], [-7.18, 5.2, 32.84], [-5.06, 10.6, 32.99], [2.64, 5.18, 30.96], [-6.25, 4.52, 30.74], [-3.2, 2.42, 48.27], [-0.88, 7.65, 48.92], [-1.78, 8.29, 46.82], [-1.82, 1.44, 46.69], [-2.88, 2.19, 44.73], [-0.77, 7.57, 44.78], [-1.79, 8.29, 42.79], [-1.83, 1.44, 42.79], [-2.87, 2.18, 40.82], [-0.75, 7.55, 40.82], [-1.79, 8.29, 38.85], [-1.83, 1.44, 38.85], [-2.87, 2.18, 36.88], [-0.75, 7.55, 36.88], [-1.76, 8.29, 34.84], [-1.85, 1.43, 34.91], [-2.87, 2.15, 32.92], [-0.77, 7.59, 32.77], [-1.98, 8.3, 30.82], [-1.66, 1.46, 31.02]], "largest_force_eV_per_A": 0.024}, "run_times": ["structure search with the learned potential PET-MAD and D3 (146 atoms): 302 s on 16 vCPUs (AMD EPYC).", "r²SCAN+rVV10 potentials and edges of a bulk crystal in our DFT code, 2 runs (2 atoms): 6 to 12 s each on 16 vCPUs (AMD EPYC, Intel Xeon).", "HSE06 band edges of a bulk crystal in our DFT code, 2 runs (2 atoms): 4 to 11 s each on 16 vCPUs (AMD EPYC, Intel Xeon).", "r²SCAN+rVV10 relaxation of a slab in our DFT code, 3 runs (66 to 146 atoms): 122 to 165 s each on 16 vCPUs (AMD EPYC, Intel Xeon).", "r²SCAN+rVV10 single point of a slab in our DFT code, 3 runs (66 to 146 atoms): 55 to 140 s each on 16 vCPUs (AMD EPYC, Intel Xeon)."]}